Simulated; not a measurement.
{"material": "P-3m1 Ge₂Sb₂Te₅(0001) on Pna2₁ ZnSiN₂(010)", "family": "junctions of semiconductors and insulators", "design": {"substrate": "ZnSiN2", "film": "Ge2Sb2Te5", "fit": 1}, "method": "One abrupt interface between two stoichiometric slabs in vacuum, at 0 K, with the film strained to the substrate. Indices are on the axes of each space group's standard setting. Each crystal was relaxed beforehand in r²SCAN+rVV10 in VASP. The learned potential PET-MAD ranked its faces and endings, and with D3 chose the arrangement, and but for magnetic metals and some other magnets set the film's thinning and inner displacements and each slab's far face, which DFT holds as they are. r²SCAN+rVV10 in our DFT code (PAW, 480 eV, dipole correction) relaxed up to 6 Å on each side of the interface, and the same atoms of each slab alone, for up to three pairs of endings. The values are those of the pair with the highest work of separation less the cost of its two cuts, which is the potential's less what the bare slabs gain in DFT. Band edges are those of the unstrained bulk crystals in HSE06, plus any spin–orbit shift from r²SCAN in VASP, lined up by the atoms' potentials in each slab's middle, and followed to the interface along any field there.", "check_against_measurements": {"summary": "The valence offsets were compared with published measurements on 103 pairs, whatever face was measured, and the conduction offsets on 40, many of them derived from measured gaps. They were 0.91 and 0.93 eV off (root mean square). Half of the valence offsets were within 0.38 eV, but 19 missed by over 1 eV, and the worst by 3.9 eV. Sorted afterwards, those with a face that is said to be made neutral by a partly filled plane, or with a warning of a field, did no better than predicting no change, and those with a gap of over 6 eV were about 1.2 eV off. The work and the dipole are unchecked. About a fifth of the library was added after this comparison: most of its magnets, ordered alloys and semimetals, every crystal of over 24 atoms, and those with Pr, Nd or a noble gas.", "properties": {"valence offset": {"bar": "missed, with a mean error in a change of 0.92 eV, against a bar of 0.35 and 1.76 for predicting no change", "least_change_taken_as_resolved": "0.95 eV"}, "conduction offset": {"bar": "missed, with a mean error in a change of 0.70 eV, against a bar of 0.35 and 1.42 for predicting no change", "least_change_taken_as_resolved": "0.95 eV"}}}, "warnings": ["Spin–orbit coupling may close or invert Ge₂Sb₂Te₅'s gap, which these edges don't allow for, so they may be out by a few tenths of an eV.", "Ge₂Sb₂Te₅ is a small ordered cell, which stands for a crystal whose mixed atoms are usually disordered. Its gap and band edges may differ from a random one's by a few tenths of an eV.", "Nothing tests how far the two crystals would react in time, or whether this interface could be grown. Other faces, endings or oxygen contents can give very different values."], "substrate": {"formula": "ZnSiN2", "space_group": "Pna2_1", "lattice_lengths_A": [5.229, 6.244, 5.019], "face": "(010)", "cells_in_the_ending": 1, "outer_planes_before_relaxing": "ZnSiN, N at 0.3 Å, ZnSiN at 1.7 Å, N at 1.9 Å", "on_the_relaxed_bare_face": "each element's outermost atom lies at a depth of 0.0 Å for N, 0.3 Å for Zn and 0.5 Å for Si", "hse06_gap_eV": 4.88, "r2scan_rvv10_gap_without_spin_orbit_coupling_eV": 3.86, "spin_orbit_coupling_included": true, "bare_ionisation_energy_eV": 7.28, "bare_electron_affinity_eV": 2.4}, "film": {"formula": "Ge2Sb2Te5", "space_group": "P-3m1", "lattice_lengths_A": [4.243, 4.243, 17.33], "face": "(0001)", "cells_in_the_ending": 1, "outer_planes_before_relaxing": "Te, Sb at 1.7 Å", "on_the_relaxed_bare_face": "each element's outermost atom lies at a depth of 0.0 Å for Te, 1.7 Å for Sb and 5.4 Å for Ge", "note": "The lattice lengths are the unstrained crystal's, and the bare levels the strained film's.", "hse06_gap_eV": 0.33, "r2scan_rvv10_gap_without_spin_orbit_coupling_eV": 0.37, "spin_orbit_coupling_included": true, "bare_ionisation_energy_eV": 4.68, "bare_electron_affinity_eV": 4.34}, "fit": "5 cells of Ge₂Sb₂Te₅(0001) on 3 of ZnSiN₂(010), with [1-100] along [101], in 78.7 Å² and 234 atoms; the film is strained by +3.4% and −2.3% in the plane and −0.1% along its normal", "values": {"valence_offset_eV": 1.82, "conduction_offset_eV": -2.73, "work_of_separation_J_per_m2": 0.45, "shortest_distance_across_A": 2.8, "interface_dipole_eV": -0.79, "alignment": "straddling (type I), with the lower conduction edge in Ge₂Sb₂Te₅ and the higher valence edge in Ge₂Sb₂Te₅"}, "standard_errors": {}, "definitions": {"valence_offset_eV": "The film's valence edge less the substrate's.", "conduction_offset_eV": "The film's conduction edge less the substrate's.", "work_of_separation_J_per_m2": "The energy to part the interface into two relaxed slabs, with the film still strained.", "shortest_distance_across_A": "The shortest distance between an atom of the substrate and one of the film.", "interface_dipole_eV": "How far joining raises the film's levels against the substrate's, from where a common vacuum level puts them."}, "search": ["the learned potential PET-MAD, with D3's dispersion, relaxed 32 placings of 2 pairs of endings, and has a work of separation of 0.46 J/m² for this one", "ZnSiN₂ ends, before relaxing and in one cell of its face, in ZnSiN, N at 0.3 Å, ZnSiN at 1.7 Å, N at 1.9 Å", "Ge₂Sb₂Te₅ ends, before relaxing and in one cell of its face, in Te, Sb at 1.7 Å"], "other_endings": ["in the same DFT with ZnSiN₂ ending in another arrangement of the same planes, which ranks 0.09 J/m² behind: valence offset +1.77 eV, conduction offset −2.78 eV, dipole −0.80 eV and work of separation 0.46 J/m², with a bare ionisation energy of 7.25 eV for ZnSiN₂ and Te–Zn nearest across (its joined cell's furthest atom, of Si, moved 0.41 Å)"], "bonding": "shortest distance across 2.80 Å (Te–Zn, the film's atom first); contacts within 1.17 times their covalent radii and 0.7 Å of both atoms' shortest: Te–Zn 2.5 per nm² at 2.80–2.99 Å", "structure": {"cell_A": [[5.019, 5.229, 0.0], [-10.037, 5.229, 0.0], [0.0, 0.0, 64.8]], "symbols": "N Si Zn N N Zn Si N N Si Zn N N Zn Si N N Si Zn N N Zn Si N N Si Zn N N Zn Si N N Si Zn N N Zn Si N N Si Zn N N Zn Si N N Si Zn N N Zn Si N N Si Zn N N Zn Si N N Si Zn N N Zn Si N N Si Zn N N Zn Si N N Si Zn N N Zn Si N N Si Zn N N Zn Si N N Si Zn N N Zn Si N N Si Zn N N Zn Si N N Si Zn N N Zn Si N N Si Zn N N Zn Si N N Si Zn N N Zn Si N N Si Zn N N Zn Si N Te Sb Te Ge Te Ge Te Sb Te Te Sb Te Ge Te Ge Te Sb Te Te Sb Te Ge Te Ge Te Sb Te Te Sb Te Ge Te Ge Te Sb Te Te Sb Te Ge Te Ge Te Sb Te Te Sb Te Ge Te Ge Te Sb Te Te Sb Te Ge Te Ge Te Sb Te Te Sb Te Ge Te Ge Te Sb Te Te Sb Te Ge Te Ge Te Sb Te Te Sb Te Ge Te Ge Te Sb Te", "substrate_atoms": 144, "positions_from_the_learned_potential_A": [[-2.0, 7.35, 6.7], [-2.59, 5.9, 7.21], [-5.14, 7.31, 7.0], [-4.22, 5.56, 7.1], [-6.74, 4.92, 8.29], [-2.52, 8.32, 8.39], [-5.0, 4.84, 8.46], [-4.54, 8.41, 8.63], [-4.55, 5.79, 9.87], [-0.01, 7.47, 10.03], [-2.51, 5.68, 10.08], [-1.75, 7.56, 10.18], [-4.25, 8.14, 11.43], [-5.02, 10.02, 11.59], [-2.51, 8.22, 11.58], [-7.05, 4.67, 11.75], [-2.03, 7.28, 12.98], [-2.51, 5.61, 13.15], [-5.02, 7.41, 13.15], [-4.25, 5.52, 13.31], [-6.76, 4.94, 14.55], [-2.51, 8.28, 14.71], [-5.02, 4.85, 14.71], [-4.54, 8.41, 14.88], [-4.54, 5.79, 16.1], [-0.0, 7.46, 16.27], [-2.51, 5.67, 16.27], [-1.74, 7.55, 16.43], [-4.25, 8.13, 17.67], [-5.02, 10.02, 17.83], [-2.51, 8.22, 17.83], [-7.05, 4.67, 18.0], [-2.03, 7.28, 19.22], [-2.51, 5.61, 19.39], [-5.01, 7.4, 19.39], [-4.25, 5.52, 19.55], [-6.76, 4.94, 20.79], [-2.5, 8.29, 20.93], [-5.02, 4.85, 20.95], [-4.54, 8.4, 21.1], [-4.53, 5.79, 22.34], [0.02, 7.47, 22.53], [-2.51, 5.71, 22.56], [-1.72, 7.54, 22.69], [-4.22, 8.16, 23.87], [-5.06, 9.96, 24.08], [-2.57, 8.44, 23.88], [-7.06, 4.75, 24.21], [-7.02, 7.35, 6.7], [-7.61, 5.9, 7.21], [-0.12, 2.08, 7.0], [-9.24, 5.56, 7.1], [3.3, 4.92, 8.29], [2.5, 3.09, 8.39], [-5.0, 10.07, 8.46], [0.48, 3.18, 8.63], [0.47, 0.56, 9.87], [-5.03, 7.47, 10.03], [-7.53, 5.68, 10.08], [-6.77, 7.56, 10.18], [0.77, 2.91, 11.43], [-0.0, 4.79, 11.59], [2.5, 2.99, 11.58], [2.99, 4.67, 11.75], [-7.05, 7.28, 12.98], [-7.53, 5.61, 13.15], [0.0, 2.18, 13.15], [-9.27, 5.52, 13.31], [3.28, 4.94, 14.55], [2.51, 3.05, 14.71], [-5.02, 10.08, 14.71], [0.48, 3.18, 14.88], [0.48, 0.56, 16.1], [-5.02, 7.46, 16.27], [-7.53, 5.67, 16.27], [-6.76, 7.55, 16.43], [0.77, 2.91, 17.67], [0.0, 4.79, 17.83], [2.51, 2.99, 17.83], [2.99, 4.67, 18.0], [-7.05, 7.27, 19.22], [-7.53, 5.6, 19.39], [-0.0, 2.18, 19.39], [-9.27, 5.52, 19.55], [3.27, 4.94, 20.79], [2.51, 3.06, 20.89], [-5.02, 10.08, 20.95], [0.47, 3.17, 21.1], [0.47, 0.56, 22.34], [-4.98, 7.46, 22.51], [-7.55, 5.68, 22.55], [-6.73, 7.51, 22.64], [0.82, 2.93, 23.84], [-0.07, 4.71, 24.05], [2.45, 3.27, 23.7], [3.04, 4.71, 24.21], [-2.0, 2.12, 6.7], [2.42, 5.9, 7.21], [-0.12, 7.31, 7.0], [0.8, 5.56, 7.1], [-1.72, 4.92, 8.29], [-2.52, 3.09, 8.39], [0.02, 4.84, 8.46], [-4.54, 3.18, 8.63], [0.47, 5.79, 9.87], [-0.01, 2.24, 10.03], [2.51, 5.68, 10.08], [-1.75, 2.33, 10.18], [-4.25, 2.91, 11.43], [-5.02, 4.79, 11.59], [-2.51, 2.99, 11.58], [-2.03, 4.67, 11.75], [-2.03, 2.05, 12.98], [2.51, 5.61, 13.15], [0.0, 7.41, 13.15], [0.77, 5.52, 13.31], [-1.74, 4.94, 14.55], [-2.51, 3.05, 14.71], [-0.0, 4.85, 14.71], [-4.54, 3.18, 14.88], [0.48, 5.79, 16.1], [-0.0, 2.23, 16.27], [2.51, 5.67, 16.27], [-1.74, 2.32, 16.43], [-4.25, 2.91, 17.67], [-5.02, 4.79, 17.83], [-2.51, 2.99, 17.83], [-2.03, 4.67, 18.0], [-2.03, 2.05, 19.22], [2.5, 5.61, 19.4], [-0.0, 7.41, 19.39], [0.77, 5.52, 19.55], [-1.74, 4.94, 20.8], [-2.51, 3.06, 20.92], [-0.0, 4.86, 20.96], [-4.55, 3.17, 21.1], [0.49, 5.8, 22.36], [0.01, 2.22, 22.51], [2.51, 5.72, 22.57], [-1.73, 2.32, 22.71], [-4.23, 3.01, 23.86], [-5.14, 4.77, 24.05], [-2.58, 3.29, 23.82], [-1.97, 4.78, 24.23], [-4.87, 3.6, 58.1], [0.82, 6.44, 56.41], [-2.54, 3.01, 54.4], [-4.89, 3.77, 52.76], [0.81, 6.56, 51.03], [-2.55, 3.08, 49.32], [-4.88, 3.79, 47.66], [0.8, 6.6, 45.63], [-2.54, 3.13, 43.94], [-4.88, 3.7, 40.81], [0.81, 6.52, 39.12], [-2.54, 3.05, 37.1], [-4.89, 3.77, 35.44], [0.81, 6.56, 33.72], [-2.55, 3.08, 32.0], [-4.87, 3.87, 30.36], [0.82, 6.66, 28.42], [-2.53, 3.12, 26.77], [-7.88, 6.74, 58.1], [-7.21, 4.35, 56.41], [-5.55, 6.14, 54.4], [-7.9, 6.91, 52.76], [-7.22, 4.46, 51.03], [-5.56, 6.21, 49.32], [-7.89, 6.92, 47.66], [-7.23, 4.51, 45.63], [-5.55, 6.27, 43.94], [-7.89, 6.84, 40.81], [-7.22, 4.43, 39.12], [-5.55, 6.19, 37.1], [-7.9, 6.91, 35.44], [-7.22, 4.46, 33.72], [-5.56, 6.21, 32.0], [-7.87, 6.97, 30.36], [-7.12, 4.57, 28.16], [-5.46, 6.3, 26.49], [-3.86, 7.78, 58.1], [-3.2, 5.39, 56.41], [-1.53, 7.19, 54.4], [-3.89, 7.96, 52.76], [-3.21, 5.51, 51.03], [-1.54, 7.26, 49.32], [-3.88, 7.97, 47.66], [-3.22, 5.55, 45.63], [-1.54, 7.32, 43.94], [-3.88, 7.89, 40.81], [-3.21, 5.47, 39.12], [-1.54, 7.23, 37.1], [-3.89, 7.96, 35.44], [-3.21, 5.51, 33.72], [-1.54, 7.26, 32.0], [-3.91, 8.03, 30.28], [-3.23, 5.72, 28.25], [-1.59, 7.42, 26.47], [-0.85, 4.64, 58.1], [-0.19, 2.26, 56.41], [1.48, 4.05, 54.4], [-0.88, 4.82, 52.76], [-0.2, 2.37, 51.03], [1.47, 4.12, 49.32], [-0.87, 4.83, 47.66], [-0.21, 2.42, 45.63], [1.47, 4.18, 43.94], [-0.86, 4.75, 40.81], [-0.2, 2.34, 39.12], [1.47, 4.1, 37.1], [-0.88, 4.82, 35.44], [-0.2, 2.37, 33.72], [1.47, 4.12, 32.0], [-0.89, 4.84, 30.43], [-0.17, 2.63, 28.43], [1.37, 4.39, 26.7], [3.16, 5.69, 58.1], [-6.21, 8.53, 56.41], [-9.56, 5.1, 54.4], [3.14, 5.86, 52.76], [-6.22, 8.65, 51.03], [-9.57, 5.17, 49.32], [3.15, 5.88, 47.66], [-6.23, 8.69, 45.63], [-9.57, 5.22, 43.94], [3.15, 5.8, 40.81], [-6.22, 8.61, 39.12], [-9.57, 5.14, 37.1], [3.14, 5.86, 35.44], [-6.22, 8.65, 33.72], [-9.57, 5.17, 32.0], [3.1, 5.88, 30.29], [-6.15, 8.86, 28.35], [-9.52, 5.44, 26.7]], "relaxed_positions_A": [[-2.0, 7.35, 6.7], [-2.59, 5.9, 7.21], [-5.14, 7.31, 7.0], [-4.22, 5.56, 7.1], [-6.74, 4.92, 8.29], [-2.52, 8.32, 8.39], [-5.0, 4.84, 8.46], [-4.54, 8.41, 8.63], [-4.55, 5.79, 9.87], [-0.01, 7.47, 10.03], [-2.51, 5.68, 10.08], [-1.75, 7.56, 10.18], [-4.25, 8.14, 11.43], [-5.02, 10.02, 11.59], [-2.51, 8.22, 11.58], [-7.05, 4.67, 11.75], [-2.03, 7.28, 12.98], [-2.51, 5.61, 13.15], [-5.02, 7.41, 13.15], [-4.25, 5.52, 13.31], [-6.76, 4.94, 14.55], [-2.51, 8.28, 14.71], [-5.02, 4.85, 14.71], [-4.54, 8.41, 14.88], [-4.54, 5.79, 16.1], [-0.0, 7.46, 16.27], [-2.51, 5.67, 16.27], [-1.74, 7.55, 16.43], [-4.25, 8.13, 17.67], [-5.02, 10.02, 17.83], [-2.51, 8.22, 17.83], [-7.05, 4.67, 18.0], [-2.03, 7.28, 19.22], [-2.51, 5.61, 19.4], [-5.01, 7.4, 19.39], [-4.25, 5.52, 19.55], [-6.76, 4.94, 20.79], [-2.5, 8.29, 20.93], [-5.02, 4.85, 20.95], [-4.54, 8.4, 21.1], [-4.53, 5.79, 22.35], [0.02, 7.47, 22.53], [-2.51, 5.71, 22.56], [-1.72, 7.54, 22.69], [-4.22, 8.15, 23.88], [-5.07, 9.96, 24.08], [-2.58, 8.46, 23.86], [-7.06, 4.74, 24.23], [-7.02, 7.35, 6.7], [-7.61, 5.9, 7.21], [-0.12, 2.08, 7.0], [-9.24, 5.56, 7.1], [3.3, 4.92, 8.29], [2.5, 3.09, 8.39], [-5.0, 10.07, 8.46], [0.48, 3.18, 8.63], [0.47, 0.56, 9.87], [-5.03, 7.47, 10.03], [-7.53, 5.68, 10.08], [-6.77, 7.56, 10.18], [0.77, 2.91, 11.43], [-0.0, 4.79, 11.59], [2.5, 2.99, 11.58], [2.99, 4.67, 11.75], [-7.05, 7.28, 12.98], [-7.53, 5.61, 13.15], [0.0, 2.18, 13.15], [-9.27, 5.52, 13.31], [3.28, 4.94, 14.55], [2.51, 3.05, 14.71], [-5.02, 10.08, 14.71], [0.48, 3.18, 14.88], [0.48, 0.56, 16.1], [-5.02, 7.46, 16.27], [-7.53, 5.67, 16.27], [-6.76, 7.55, 16.43], [0.77, 2.91, 17.67], [0.0, 4.79, 17.83], [2.51, 2.99, 17.83], [2.99, 4.67, 18.0], [-7.05, 7.27, 19.22], [-7.53, 5.6, 19.4], [-0.0, 2.18, 19.39], [-9.27, 5.52, 19.55], [3.27, 4.94, 20.8], [2.5, 3.05, 20.89], [-5.03, 10.08, 20.96], [0.47, 3.17, 21.11], [0.47, 0.56, 22.35], [-4.99, 7.46, 22.52], [-7.55, 5.68, 22.56], [-6.73, 7.52, 22.65], [0.82, 2.93, 23.86], [-0.07, 4.72, 24.04], [2.44, 3.27, 23.72], [3.04, 4.71, 24.23], [-2.0, 2.12, 6.7], [2.42, 5.9, 7.21], [-0.12, 7.31, 7.0], [0.8, 5.56, 7.1], [-1.72, 4.92, 8.29], [-2.52, 3.09, 8.39], [0.02, 4.84, 8.46], [-4.54, 3.18, 8.63], [0.47, 5.79, 9.87], [-0.01, 2.24, 10.03], [2.51, 5.68, 10.08], [-1.75, 2.33, 10.18], [-4.25, 2.91, 11.43], [-5.02, 4.79, 11.59], [-2.51, 2.99, 11.58], [-2.03, 4.67, 11.75], [-2.03, 2.05, 12.98], [2.51, 5.61, 13.15], [0.0, 7.41, 13.15], [0.77, 5.52, 13.31], [-1.74, 4.94, 14.55], [-2.51, 3.05, 14.71], [-0.0, 4.85, 14.71], [-4.54, 3.18, 14.88], [0.48, 5.79, 16.1], [-0.0, 2.23, 16.27], [2.51, 5.67, 16.27], [-1.74, 2.32, 16.43], [-4.25, 2.91, 17.67], [-5.02, 4.79, 17.83], [-2.51, 2.99, 17.83], [-2.03, 4.67, 18.0], [-2.03, 2.05, 19.23], [2.51, 5.61, 19.4], [0.0, 7.41, 19.39], [0.77, 5.52, 19.56], [-1.74, 4.94, 20.8], [-2.51, 3.06, 20.93], [-0.0, 4.85, 20.96], [-4.55, 3.17, 21.1], [0.49, 5.8, 22.36], [0.01, 2.22, 22.53], [2.51, 5.71, 22.57], [-1.72, 2.32, 22.72], [-4.22, 2.99, 23.87], [-5.13, 4.76, 24.04], [-2.58, 3.29, 23.83], [-1.98, 4.78, 24.24], [-4.89, 3.59, 58.16], [0.8, 6.43, 56.47], [-2.56, 3.0, 54.47], [-4.91, 3.77, 52.82], [0.79, 6.55, 51.1], [-2.57, 3.07, 49.38], [-4.9, 3.78, 47.72], [0.78, 6.59, 45.69], [-2.56, 3.13, 44.0], [-4.9, 3.7, 40.87], [0.78, 6.51, 39.18], [-2.56, 3.04, 37.16], [-4.91, 3.77, 35.51], [0.79, 6.55, 33.78], [-2.57, 3.07, 32.07], [-4.91, 3.88, 30.42], [0.82, 6.68, 28.47], [-2.51, 3.12, 26.8], [-7.9, 6.73, 58.16], [-7.23, 4.34, 56.47], [-5.57, 6.14, 54.47], [-7.92, 6.9, 52.82], [-7.24, 4.46, 51.1], [-5.58, 6.21, 49.38], [-7.91, 6.92, 47.72], [-7.25, 4.5, 45.69], [-5.57, 6.26, 44.0], [-7.91, 6.83, 40.87], [-7.25, 4.42, 39.18], [-5.57, 6.18, 37.16], [-7.92, 6.9, 35.51], [-7.24, 4.46, 33.78], [-5.58, 6.21, 32.07], [-7.88, 6.95, 30.41], [-7.13, 4.58, 28.22], [-5.46, 6.33, 26.56], [-3.89, 7.77, 58.16], [-3.22, 5.39, 56.47], [-1.56, 7.18, 54.47], [-3.91, 7.95, 52.82], [-3.23, 5.5, 51.1], [-1.56, 7.25, 49.38], [-3.9, 7.96, 47.72], [-3.24, 5.55, 45.69], [-1.56, 7.31, 44.0], [-3.9, 7.88, 40.87], [-3.23, 5.47, 39.18], [-1.56, 7.23, 37.16], [-3.91, 7.95, 35.51], [-3.23, 5.5, 33.78], [-1.56, 7.25, 32.07], [-3.9, 8.03, 30.33], [-3.23, 5.72, 28.32], [-1.56, 7.42, 26.56], [-0.87, 4.64, 58.16], [-0.21, 2.25, 56.47], [1.46, 4.05, 54.47], [-0.9, 4.81, 52.82], [-0.22, 2.37, 51.1], [1.45, 4.12, 49.38], [-0.89, 4.82, 47.72], [-0.23, 2.41, 45.69], [1.45, 4.17, 44.0], [-0.89, 4.74, 40.87], [-0.22, 2.33, 39.18], [1.45, 4.09, 37.16], [-0.9, 4.81, 35.51], [-0.22, 2.37, 33.78], [1.45, 4.12, 32.07], [-0.91, 4.84, 30.46], [-0.16, 2.63, 28.47], [1.39, 4.43, 26.74], [3.14, 5.68, 58.16], [-6.23, 8.52, 56.47], [-9.59, 5.09, 54.47], [3.12, 5.86, 52.82], [-6.24, 8.64, 51.1], [-9.59, 5.16, 49.38], [3.13, 5.87, 47.72], [-6.25, 8.68, 45.69], [-9.59, 5.22, 44.0], [3.13, 5.79, 40.87], [-6.24, 8.6, 39.18], [-9.59, 5.13, 37.16], [3.12, 5.86, 35.51], [-6.24, 8.64, 33.78], [-9.59, 5.16, 32.07], [3.12, 5.88, 30.36], [-6.16, 8.88, 28.41], [-9.52, 5.44, 26.72]], "largest_force_eV_per_A": 0.046}, "run_times": ["structure search with the learned potential PET-MAD and D3 (234 atoms): 467 s on 16 vCPUs (AMD EPYC).", "r²SCAN+rVV10 potentials and edges of a bulk crystal in our DFT code, 2 runs (9 to 16 atoms): 5 to 9 s each on 16 vCPUs (AMD EPYC).", "HSE06 band edges of a bulk crystal in our DFT code, 2 runs (9 to 16 atoms): 12 to 17 s each on 16 vCPUs (AMD EPYC, Intel Xeon).", "r²SCAN+rVV10 relaxation of a slab in our DFT code, 5 runs (90 to 234 atoms): 45 to 987 s each on 16 vCPUs (AMD EPYC, Intel Xeon).", "r²SCAN+rVV10 single point of a slab in our DFT code, 5 runs (90 to 234 atoms): 49 to 362 s each on 16 vCPUs (AMD EPYC, Intel Xeon)."]}